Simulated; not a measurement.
{"title": "Ge dissolved in NiSi", "series": ["Ge in silicides, between the sites", "Ge in silicides, on a metal's site", "Ge in silicides, on a non-metal's site", "Guests in NiSi, between the sites", "Guests in NiSi, on the Ni site", "Guests in NiSi, on the Si site"], "method": "Plane-wave PAW DFT in our DFT code, in a neutral periodic cell of the ideal crystal, of fixed size, at 0 K, with no zero-point energy or spin–orbit coupling. The learned potential PET-MAD-S 1.6 proposed starting structures, and gives none of the values. r²SCAN relaxed them with quicker settings: a 2×2×2 k-mesh, a smearing of 0.2 eV, coarser grids, larger cores for a host's late metals, and plane waves that fade out around 390 eV. r²SCAN's energies are single points at those structures, on a 6×6×6 mesh (interpolated from a coarser one) with that cutoff at 510 eV and a search for lower electronic and magnetic states, and are extrapolated from a smearing of 0.1 eV to none. PBEsol, RPBE and optB86b-vdW gave single points on the coarse mesh, with spin only where r²SCAN has moments and with those structures stretched to each one's own lattice, and take r²SCAN's correction for the mesh.", "definitions": "A solution energy is that of putting one guest atom in the crystal, and is positive where that costs energy. The guest comes from diamond-cubic Ge. A removed host atom goes to a reservoir at either of two limits. Each is where the host meets that pure element (face-centred cubic Ni; diamond-cubic Si) or, if that comes first, where the other element's vacancies cost nothing. Each method has its own limits, which are named as in r²SCAN. These are outer bounds, which ignore antisites, the host's other compounds and any that the guest would form. A relaxation volume is by how much the defect would swell the crystal at a fixed shape (which the bulk modulus also assumes), from the cell's pressure. The strain energy is roughly what that swelling would take off the solution energy, and hasn't been taken off. A route's highest saddle includes the making of any vacancy, and so is its activation energy in equilibrium, along its easiest direction. Routes and sites that aren't listed aren't compared, and may be lower.", "known_errors": "These solution energies haven't been checked against measurements. Interstitials' barriers in compounds haven't been checked against measurements. In tests, a final mesh 1.6 times as dense moved 9 solution energies by 0.03 eV on average (0.9% of their size, and 0.06 eV at most). Cells of twice the size moved 15 solution energies by 0.05 eV on average (1.4% of their size, and 0.19 eV at most). VASP in our DFT code's place moved 9 solution energies by 0.01 eV on average (0.3% of their size, and 0.03 eV at most).", "host": {"name": "NiSi", "structure": "MnP type", "space_group": "Pnma (62)", "r²SCAN lattice constants, Å": [5.113, 3.343, 5.57], "r²SCAN bulk modulus, GPa": 182, "supercell": "96 sites, at least 11.14 Å from their images", "formation energy, eV per atom": {"r²SCAN": -0.47, "PBEsol": -0.59, "RPBE": -0.46, "optB86b-vdW": -0.49}, "r²SCAN mean Bader charges, e": {"Ni": -0.53, "Si": 0.53}, "r²SCAN chemical potentials, in eV from the pure elements'": {"Ni-rich": {"Ni": 0.0, "Si": -0.95}, "Si-rich": {"Ni": -0.95, "Si": 0.0}}}, "sites": {"on the Ni site": {"solution energy, eV": {"against pure Ni": {"r²SCAN": 3.64, "PBEsol": 3.38, "RPBE": 3.35, "optB86b-vdW": 3.41}, "Ni-rich": {"r²SCAN": 3.64, "PBEsol": 3.38, "RPBE": 3.35, "optB86b-vdW": 3.41}, "Si-rich": {"r²SCAN": 2.7, "PBEsol": 2.19, "RPBE": 2.43, "optB86b-vdW": 2.43}}, "agreement": "r²SCAN, PBEsol, RPBE and optB86b-vdW put its value against pure Ni from 3.35 to 3.64 eV, a spread of 8% of r²SCAN's value.", "in r²SCAN": {"guest's nearest atoms' distances, Å": {"Si": [2.44, 2.44, 2.45, 2.57, 2.57, 2.59], "Ni": [2.58, 2.61, 2.73, 2.73]}, "guest's Bader charge, e": -0.17, "guest's Bader volume, Å³": 14.8, "guest's moment, μB": 0.0, "relaxation volume, Å³": 9.8, "those distances in the perfect crystal, Å": {"Si": [2.26, 2.31, 2.31, 2.36, 2.39, 2.39], "Ni": [2.65, 2.65, 2.69, 2.69]}, "guest's distance from the site, Å": 0.05, "largest move of a host atom, Å": 0.26, "strain energy of the fixed cell, eV": 0.05, "atoms around the guest (x y z from it, Å)": "Si 0.96 1.81 -1.33; Si 0.96 -1.81 -1.33; Si 1.78 0.00 1.68; Si -1.71 -1.79 0.69; Si -1.71 1.80 0.69; Ni -2.50 0.00 -0.61; Si -1.00 0.00 -2.39; Ni 2.53 0.00 -0.62; Ni 0.05 1.67 2.16; Ni 0.05 -1.67 2.15; Ni -0.04 -3.37 0.04; Ni -0.03 3.37 0.05"}}, "on the Si site": {"solution energy, eV": {"against pure Si": {"r²SCAN": 0.52, "PBEsol": 0.53, "RPBE": 0.48, "optB86b-vdW": 0.43}, "Ni-rich": {"r²SCAN": -0.43, "PBEsol": -0.65, "RPBE": -0.44, "optB86b-vdW": -0.55}, "Si-rich": {"r²SCAN": 0.52, "PBEsol": 0.53, "RPBE": 0.48, "optB86b-vdW": 0.43}}, "agreement": "r²SCAN, PBEsol, RPBE and optB86b-vdW put its value against pure Si from 0.43 to 0.53 eV, a spread of 19% of r²SCAN's value.", "in r²SCAN": {"guest's nearest atoms' distances, Å": {"Ni": [2.31, 2.35, 2.35, 2.42, 2.42, 2.42], "Si": [2.69, 2.69]}, "guest's Bader charge, e": 0.21, "guest's Bader volume, Å³": 13.5, "guest's moment, μB": 0.0, "relaxation volume, Å³": 2.8, "those distances in the perfect crystal, Å": {"Ni": [2.26, 2.31, 2.31, 2.36, 2.39, 2.39], "Si": [2.65, 2.65]}, "guest's distance from the site, Å": 0.03, "largest move of a host atom, Å": 0.05, "strain energy of the fixed cell, eV": 0.0, "atoms around the guest (x y z from it, Å)": "Ni -1.69 0.00 1.58; Ni 1.00 1.71 -1.27; Ni 1.00 -1.72 -1.27; Ni -1.61 1.71 -0.58; Ni -1.61 -1.71 -0.58; Ni 0.91 0.00 2.25; Si 1.87 1.68 0.96; Si 1.87 -1.69 0.96; Si -2.54 0.00 -1.83; Si 2.58 0.00 -1.84; Si -0.70 1.68 -2.76; Si -0.70 -1.68 -2.76; Si 0.02 3.35 0.03; Si 0.02 -3.35 0.03; Si -0.71 1.67 2.82; Si -0.71 -1.67 2.82; Ni 0.90 0.00 -3.35"}}, "added, as an interstitial": {"solution energy, eV": {"r²SCAN": 3.53, "PBEsol": 3.32, "RPBE": 3.23, "optB86b-vdW": 3.3}, "agreement": "r²SCAN, PBEsol, RPBE and optB86b-vdW put it from 3.23 to 3.53 eV, a spread of 8% of r²SCAN's value.", "in r²SCAN": {"form": "The guest is on a site of Si, 0.31 Å from its centre. An atom of Si (2.8 Å from the guest) stands on a site of Ni. An atom of Ni (2.2 Å from the guest) lies off the sites, 2.14 Å from an atom of Si.", "guest's nearest atoms' distances, Å": {"Ni": [2.19, 2.24, 2.3, 2.41, 2.46, 2.58], "Si": [2.56, 2.78]}, "guest's Bader charge, e": 0.23, "guest's Bader volume, Å³": 13.1, "guest's moment, μB": 0.0, "relaxation volume, Å³": 21.7, "atoms around the guest (x y z from it, Å)": "Ni -0.37 2.00 0.83; Ni 1.06 -1.47 -1.32; Ni -1.64 -1.50 -0.59; Ni -1.71 0.16 1.69; Ni 0.91 0.31 2.27; Si 1.92 -1.38 0.98; Ni 0.93 2.03 -1.29; Si -1.68 2.01 -0.93; Si 1.92 1.99 0.98; Si 0.06 -3.05 0.04; Si 2.57 0.32 -1.83; Si -2.52 0.12 -1.95; Si -0.68 -1.42 -2.79; Si -0.68 -1.42 2.89; Ni 0.91 0.26 -3.36", "strain energy of the fixed cell, eV": 0.23}}}, "compared": {"Ni-rich": {"lowest of these sites": {"r²SCAN": "Si site", "PBEsol": "Si site", "RPBE": "Si site", "optB86b-vdW": "Si site"}, "each route's highest saddle over the guest on its lowest site, eV": {"as an interstitial": {"r²SCAN": 5.5, "PBEsol": 5.43, "RPBE": 5.16, "optB86b-vdW": 5.4}}}, "Si-rich": {"lowest of these sites": {"r²SCAN": "Si site", "PBEsol": "Si site", "RPBE": "Si site", "optB86b-vdW": "Si site"}, "each route's highest saddle over the guest on its lowest site, eV": {"as an interstitial": {"r²SCAN": 4.55, "PBEsol": 4.25, "RPBE": 4.24, "optB86b-vdW": 4.42}}}}, "run_times": ["r²SCAN relaxation of the perfect supercell, in our DFT code (96 atoms): 26 s on 16 vCPUs (AMD EPYC).", "r²SCAN single points at the full cutoff, on the fine mesh with a search for lower electronic states, and on the coarse mesh, in our DFT code, 11 runs (96 to 97 atoms): 812 to 1,690 s each on 16 vCPUs (AMD EPYC, AMD EPYC 9755, Intel Xeon).", "single points in PBEsol, RPBE, optB86b-vdW, in our DFT code, 4 runs (96 to 97 atoms): 66 to 1,004 s each on 8 vCPUs (AMD EPYC).", "relaxations of a reference crystal or molecule in each functional, in our DFT code, 8 runs (1 to 8 atoms): 6 to 66 s each on 8 vCPUs (AMD EPYC).", "a search for single sites' forms with the learned potential PET-MAD-S 1.6, which only proposes structures, 2 runs (96 atoms): 72 to 84 s each on 4 vCPUs (AMD EPYC).", "r²SCAN relaxations of one site, in our DFT code, 2 runs (96 atoms): 31 to 37 s each on 8 vCPUs (AMD EPYC).", "a search for forms and paths with the learned potential PET-MAD-S 1.6, which only proposes structures, 2 runs (97 atoms): 699 to 2,468 s each on 8 vCPUs (AMD EPYC, Intel Xeon).", "a stretch of the search for the lowest path, which is many r²SCAN relaxations and elastic bands, in our DFT code (97 atoms): 2,219 s on 16 vCPUs (AMD EPYC)."]}